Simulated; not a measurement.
{"material": "C2/c GdNbO₄(010) on Fm-3m ZrO₂(110)", "family": "junctions of semiconductors and insulators", "design": {"substrate": "ZrO2 Fm-3m", "film": "GdNbO4", "fit": 1}, "method": "One abrupt interface between two stoichiometric slabs in vacuum, at 0 K, with the film strained to the substrate. Indices are on the axes of each space group's standard setting. Each crystal was relaxed beforehand in r²SCAN+rVV10 in VASP. The learned potential PET-MAD ranked its faces and endings, and with D3 chose the arrangement, and but for magnetic metals and some other magnets set the film's thinning and inner displacements and each slab's far face, which DFT holds as they are. r²SCAN+rVV10 in our DFT code (PAW, 480 eV, dipole correction) relaxed up to 6 Å on each side of the interface, and the same atoms of each slab alone, for up to three pairs of endings. The values are those of the pair with the highest work of separation less the cost of its two cuts, which is the potential's less what the bare slabs gain in DFT. Band edges are those of the unstrained bulk crystals in HSE06, plus any spin–orbit shift from r²SCAN in VASP, lined up by the atoms' potentials in each slab's middle, and followed to the interface along any field there.", "check_against_measurements": {"summary": "The valence offsets were compared with published measurements on 103 pairs, whatever face was measured, and the conduction offsets on 40, many of them derived from measured gaps. They were 0.91 and 0.93 eV off (root mean square). Half of the valence offsets were within 0.38 eV, but 19 missed by over 1 eV, and the worst by 3.9 eV. Sorted afterwards, those with a face that is said to be made neutral by a partly filled plane, or with a warning of a field, did no better than predicting no change, and those with a gap of over 6 eV were about 1.2 eV off. The work and the dipole are unchecked. About a fifth of the library was added after this comparison: most of its magnets, ordered alloys and semimetals, every crystal of over 24 atoms, and those with Pr, Nd or a noble gas.", "properties": {"valence offset": {"bar": "missed, with a mean error in a change of 0.92 eV, against a bar of 0.35 and 1.76 for predicting no change", "least_change_taken_as_resolved": "0.95 eV"}, "conduction offset": {"bar": "missed, with a mean error in a change of 0.70 eV, against a bar of 0.35 and 1.42 for predicting no change", "least_change_taken_as_resolved": "0.95 eV"}}}, "known_limit": "Where our DFT code holds a lanthanide's 4f shell in the core, it uses pslibrary's PAW files with an added f projector. That projector was set by agreement with VASP, so a repeat in VASP isn't wholly independent. Our DFT code often warns that a k-mesh, which is shifted off Γ, lacks the crystal's symmetry. For 107 bulk crystals with that warning, the HSE06 gaps were within 0.1 eV of VASP's. Its effect on the slabs is untested.", "warnings": ["The 4f electrons of Gd are held in the core, as for a trivalent atom, by pslibrary's PAW files with an added f projector that was set by agreement with VASP.", "Nothing tests how far the two crystals would react in time, or whether this interface could be grown. Other faces, endings or oxygen contents can give very different values."], "substrate": {"formula": "ZrO2", "space_group": "Fm-3m", "lattice_lengths_A": [5.081, 5.081, 5.081], "face": "(110)", "cells_in_the_ending": 1, "outer_planes_before_relaxing": "ZrO₂, ZrO₂ at 1.8 Å", "on_the_relaxed_bare_face": "each element's outermost atom lies at a depth of 0.0 Å for O and 0.3 Å for Zr", "hse06_gap_eV": 5.0, "r2scan_rvv10_gap_without_spin_orbit_coupling_eV": 3.89, "spin_orbit_coupling_included": true, "bare_ionisation_energy_eV": 6.53, "bare_electron_affinity_eV": 1.54}, "film": {"formula": "GdNbO4", "space_group": "C2/c", "lattice_lengths_A": [7.089, 11.015, 5.095], "face": "(010)", "cells_in_the_ending": 1, "outer_planes_before_relaxing": "O₂, GdNb at 1.0 Å, O₂ at 2.0 Å, O₂ at 2.7 Å", "on_the_relaxed_bare_face": "each element's outermost atom lies at a depth of 0.0 Å for O, 0.9 Å for Gd and 1.0 Å for Nb", "note": "The lattice lengths are the unstrained crystal's, and the bare levels the strained film's.", "hse06_gap_eV": 5.19, "r2scan_rvv10_gap_without_spin_orbit_coupling_eV": 4.12, "spin_orbit_coupling_included": true, "bare_ionisation_energy_eV": 8.17, "bare_electron_affinity_eV": 2.99}, "fit": "2 cells of GdNbO₄(010) on 3 of ZrO₂(110), with [001] along [001], in 54.8 Å² and 195 atoms; the film is strained by +4.5% and −3.2% in the plane and +0.3% along its normal", "values": {"valence_offset_eV": -0.96, "conduction_offset_eV": -0.76, "work_of_separation_J_per_m2": 1.62, "shortest_distance_across_A": 2.16, "interface_dipole_eV": 0.69, "alignment": "staggered (type II), with the lower conduction edge in GdNbO₄ and the higher valence edge in ZrO₂"}, "standard_errors": {}, "definitions": {"valence_offset_eV": "The film's valence edge less the substrate's.", "conduction_offset_eV": "The film's conduction edge less the substrate's.", "work_of_separation_J_per_m2": "The energy to part the interface into two relaxed slabs, with the film still strained.", "shortest_distance_across_A": "The shortest distance between an atom of the substrate and one of the film.", "interface_dipole_eV": "How far joining raises the film's levels against the substrate's, from where a common vacuum level puts them."}, "search": ["the learned potential PET-MAD, with D3's dispersion, relaxed 32 placings, and has a work of separation of 1.62 J/m² for this one", "ZrO₂ ends, before relaxing and in one cell of its face, in ZrO₂, ZrO₂ at 1.8 Å", "GdNbO₄ ends, before relaxing and in one cell of its face, in O₂, GdNb at 1.0 Å, O₂ at 2.0 Å, O₂ at 2.7 Å", "the potential has no spin, and was given Y in place of Gd"], "other_endings": [], "bonding": "shortest distance across 2.16 Å (O–Zr, the film's atom first); contacts within 1.17 times their covalent radii and 0.7 Å of both atoms' shortest: O–Zr 7.3 per nm² at 2.16–2.28 Å, Gd–O 5.5 per nm² at 2.18–2.38 Å", "structure": {"cell_A": [[0.0, 5.081, 0.0], [-10.778, 0.0, 0.0], [0.0, 0.0, 56.0]], "symbols": "Zr O O Zr O O Zr O O Zr O O Zr O O Zr O O Zr O O Zr O O Zr O O Zr O O Zr O O Zr O O Zr O O Zr O O Zr O O Zr O O Zr O O Zr O O Zr O O Zr O O Zr O O Zr O O Zr O O Zr O O Zr O O Zr O O Zr O O Zr O O Zr O O Zr O O Zr O O Zr O O Zr O O O O Gd Nb O O O O Nb Gd O O O O Gd Nb O O O O Nb Gd O O O O Gd Nb O O O O Nb Gd O O O O Gd Nb O O O O Nb Gd O O O O Gd Nb O O O O Nb Gd O O O O Gd Nb O O O O Nb Gd O O O O Gd Nb O O O O Nb Gd O O O O Gd Nb O O O O Nb Gd O O", "substrate_atoms": 99, "positions_from_the_learned_potential_A": [[-7.18, 5.08, 7.87], [-5.39, 1.23, 7.61], [-5.39, 3.86, 7.61], [-5.39, 2.54, 9.26], [-7.18, 3.8, 9.45], [-7.18, 1.27, 9.45], [-7.19, 0.0, 11.31], [-5.39, 1.27, 11.24], [-5.39, 3.82, 11.24], [-5.39, 2.54, 13.03], [-7.19, 3.81, 13.03], [-7.19, 1.27, 13.03], [-7.19, 0.0, 14.83], [-5.39, 1.27, 14.83], [-5.39, 3.81, 14.83], [-5.39, 2.54, 16.62], [-7.19, 3.81, 16.62], [-7.19, 1.27, 16.62], [-7.19, 0.0, 18.42], [-5.39, 1.27, 18.42], [-5.39, 3.81, 18.42], [-5.39, 2.54, 20.21], [-7.19, 3.81, 20.21], [-7.19, 1.27, 20.21], [-7.21, 0.01, 21.96], [-5.38, 1.47, 21.99], [-5.28, 3.98, 22.14], [-5.36, 2.49, 23.85], [-7.12, 3.65, 23.77], [-7.16, 1.14, 23.69], [-7.29, 4.96, 25.37], [-5.68, 1.31, 25.69], [-5.52, 3.83, 25.89], [-3.59, 5.08, 7.87], [-1.8, 1.23, 7.61], [-1.8, 3.86, 7.61], [-1.79, 2.54, 9.26], [-3.59, 3.8, 9.45], [-3.59, 1.27, 9.45], [-3.59, 0.0, 11.31], [-1.8, 1.27, 11.24], [-1.8, 3.82, 11.24], [-1.8, 2.54, 13.03], [-3.59, 3.81, 13.03], [-3.59, 1.27, 13.03], [-3.59, 0.0, 14.83], [-1.8, 1.27, 14.83], [-1.8, 3.81, 14.83], [-1.8, 2.54, 16.62], [-3.59, 3.81, 16.62], [-3.59, 1.27, 16.62], [-3.59, 0.0, 18.42], [-1.8, 1.27, 18.42], [-1.8, 3.81, 18.42], [-1.8, 2.54, 20.21], [-3.59, 3.81, 20.21], [-3.59, 1.27, 20.21], [-3.55, 0.08, 21.94], [-1.82, 1.5, 22.15], [-1.86, 4.05, 21.88], [-1.73, 2.35, 24.17], [-3.46, 3.51, 24.3], [-3.78, 1.01, 23.87], [-3.87, 0.04, 25.68], [-1.87, 0.81, 25.63], [-0.83, 3.18, 26.03], [-10.78, 5.08, 7.87], [-8.98, 1.23, 7.61], [-8.98, 3.86, 7.61], [-8.98, 2.54, 9.26], [-10.78, 3.8, 9.45], [-10.78, 1.27, 9.45], [-0.0, 0.0, 11.31], [-8.98, 1.27, 11.24], [-8.98, 3.82, 11.24], [-8.98, 2.54, 13.03], [0.0, 3.81, 13.03], [0.0, 1.27, 13.03], [0.0, 0.0, 14.83], [-8.98, 1.27, 14.83], [-8.98, 3.81, 14.83], [-8.98, 2.54, 16.62], [0.0, 3.81, 16.62], [0.0, 1.27, 16.62], [0.0, 0.0, 18.42], [-8.98, 1.27, 18.42], [-8.98, 3.81, 18.42], [-8.98, 2.54, 20.21], [0.0, 3.81, 20.21], [0.0, 1.27, 20.21], [-0.03, 5.04, 22.0], [-8.99, 1.35, 21.97], [-8.97, 3.91, 22.02], [-8.99, 2.43, 23.87], [-0.13, 3.65, 23.67], [-10.72, 1.1, 23.85], [-10.65, 4.95, 25.51], [-8.84, 1.21, 25.56], [-9.0, 3.79, 25.39], [-1.81, 0.97, 48.39], [-5.08, 3.78, 48.39], [-3.45, 2.38, 47.43], [-6.14, 4.92, 47.41], [-2.11, 3.87, 46.53], [-4.78, 0.88, 46.53], [-4.82, 3.38, 45.72], [-2.07, 1.37, 45.72], [-6.14, 2.38, 44.82], [-3.45, 4.92, 44.74], [-5.22, 1.1, 43.8], [-1.67, 3.65, 43.8], [-4.37, 3.66, 42.98], [-2.52, 1.09, 42.98], [-0.75, 4.92, 42.04], [-3.45, 2.38, 41.97], [-4.79, 1.45, 41.03], [-2.11, 3.3, 41.03], [-2.11, 0.76, 40.25], [-4.79, 3.99, 40.26], [-3.45, 4.92, 39.32], [-6.14, 2.38, 39.24], [-2.52, 3.64, 38.3], [-4.37, 1.12, 38.3], [-1.68, 1.12, 37.46], [-5.22, 3.63, 37.46], [-3.45, 2.38, 36.52], [-6.14, 4.92, 36.45], [-2.09, 3.99, 35.51], [-4.8, 0.76, 35.51], [-4.8, 3.3, 34.73], [-2.09, 1.45, 34.73], [-6.14, 2.38, 33.79], [-3.45, 4.92, 33.72], [-5.22, 1.09, 32.78], [-1.68, 3.66, 32.78], [-4.37, 3.64, 31.98], [-2.49, 1.11, 32.05], [-0.72, 4.86, 31.05], [-3.42, 2.34, 31.03], [-4.64, 1.25, 30.11], [-2.3, 3.47, 29.97], [-2.01, 0.9, 29.41], [-5.05, 3.87, 29.29], [-3.5, 4.93, 28.79], [-5.98, 2.55, 27.7], [-3.0, 3.88, 27.36], [-4.1, 1.13, 27.57], [-7.2, 0.97, 48.39], [-10.47, 3.78, 48.39], [-8.84, 2.38, 47.43], [-0.75, 4.92, 47.41], [-7.5, 3.87, 46.53], [-10.17, 0.88, 46.53], [-10.21, 3.38, 45.72], [-7.46, 1.37, 45.72], [-0.75, 2.38, 44.82], [-8.84, 4.92, 44.74], [-10.61, 1.1, 43.8], [-7.06, 3.65, 43.8], [-9.76, 3.66, 42.98], [-7.91, 1.09, 42.98], [-6.14, 4.92, 42.04], [-8.84, 2.38, 41.97], [-10.18, 1.45, 41.03], [-7.5, 3.3, 41.03], [-7.5, 0.76, 40.25], [-10.18, 3.99, 40.26], [-8.84, 4.92, 39.32], [-0.76, 2.38, 39.24], [-7.91, 3.64, 38.3], [-9.76, 1.12, 38.3], [-7.07, 1.12, 37.46], [-10.61, 3.63, 37.46], [-8.84, 2.38, 36.52], [-0.75, 4.92, 36.45], [-7.48, 3.99, 35.51], [-10.19, 0.76, 35.51], [-10.19, 3.3, 34.73], [-7.48, 1.45, 34.73], [-0.75, 2.38, 33.79], [-8.84, 4.92, 33.72], [-10.61, 1.09, 32.78], [-7.07, 3.66, 32.78], [-9.79, 3.58, 31.98], [-7.87, 1.23, 31.88], [-6.16, 4.94, 31.08], [-8.85, 2.45, 30.81], [-10.0, 1.11, 30.08], [-7.84, 3.92, 30.08], [-7.67, 1.44, 29.04], [-10.22, 3.6, 29.26], [-8.9, 5.04, 28.63], [-0.97, 2.42, 28.04], [-7.6, 4.31, 27.48], [-10.38, 0.55, 27.54]], "relaxed_positions_A": [[-7.18, 5.08, 7.87], [-5.39, 1.23, 7.61], [-5.39, 3.86, 7.61], [-5.39, 2.54, 9.26], [-7.18, 3.8, 9.45], [-7.18, 1.27, 9.45], [-7.19, 0.0, 11.31], [-5.39, 1.27, 11.24], [-5.39, 3.82, 11.24], [-5.39, 2.54, 13.03], [-7.19, 3.81, 13.03], [-7.19, 1.27, 13.03], [-7.19, 0.0, 14.83], [-5.39, 1.27, 14.83], [-5.39, 3.81, 14.83], [-5.39, 2.54, 16.62], [-7.19, 3.81, 16.62], [-7.19, 1.27, 16.62], [-7.19, 0.0, 18.42], [-5.39, 1.27, 18.42], [-5.39, 3.81, 18.42], [-5.39, 2.54, 20.21], [-7.19, 3.81, 20.21], [-7.19, 1.27, 20.21], [-7.2, 0.01, 21.97], [-5.37, 1.48, 21.99], [-5.28, 3.99, 22.15], [-5.36, 2.5, 23.86], [-7.14, 3.65, 23.76], [-7.16, 1.14, 23.7], [-7.3, 4.96, 25.37], [-5.67, 1.3, 25.7], [-5.53, 3.83, 25.87], [-3.59, 5.08, 7.87], [-1.8, 1.23, 7.61], [-1.8, 3.86, 7.61], [-1.79, 2.54, 9.26], [-3.59, 3.8, 9.45], [-3.59, 1.27, 9.45], [-3.59, 0.0, 11.31], [-1.8, 1.27, 11.24], [-1.8, 3.82, 11.24], [-1.8, 2.54, 13.03], [-3.59, 3.81, 13.03], [-3.59, 1.27, 13.03], [-3.59, 0.0, 14.83], [-1.8, 1.27, 14.83], [-1.8, 3.81, 14.83], [-1.8, 2.54, 16.62], [-3.59, 3.81, 16.62], [-3.59, 1.27, 16.62], [-3.59, 0.0, 18.42], [-1.8, 1.27, 18.42], [-1.8, 3.81, 18.42], [-1.8, 2.54, 20.21], [-3.59, 3.81, 20.21], [-3.59, 1.27, 20.21], [-3.55, 0.09, 21.95], [-1.82, 1.5, 22.14], [-1.86, 4.05, 21.9], [-1.74, 2.35, 24.16], [-3.45, 3.54, 24.3], [-3.75, 1.04, 23.89], [-3.86, 0.04, 25.69], [-1.87, 0.83, 25.67], [-0.87, 3.2, 26.0], [-10.78, 5.08, 7.87], [-8.98, 1.23, 7.61], [-8.98, 3.86, 7.61], [-8.98, 2.54, 9.26], [-10.78, 3.8, 9.45], [-10.78, 1.27, 9.45], [-0.0, 0.0, 11.31], [-8.98, 1.27, 11.24], [-8.98, 3.82, 11.24], [-8.98, 2.54, 13.03], [0.0, 3.81, 13.03], [0.0, 1.27, 13.03], [0.0, 0.0, 14.83], [-8.98, 1.27, 14.83], [-8.98, 3.81, 14.83], [-8.98, 2.54, 16.62], [0.0, 3.81, 16.62], [0.0, 1.27, 16.62], [0.0, 0.0, 18.42], [-8.98, 1.27, 18.42], [-8.98, 3.81, 18.42], [-8.98, 2.54, 20.21], [0.0, 3.81, 20.21], [0.0, 1.27, 20.21], [-0.03, 5.05, 22.0], [-9.0, 1.36, 21.98], [-8.97, 3.92, 22.02], [-9.0, 2.44, 23.86], [-0.13, 3.65, 23.67], [-10.72, 1.1, 23.86], [-10.66, 4.95, 25.51], [-8.84, 1.24, 25.57], [-9.0, 3.8, 25.4], [-1.83, 0.95, 48.46], [-5.09, 3.76, 48.46], [-3.46, 2.35, 47.5], [-6.16, 4.89, 47.48], [-2.13, 3.84, 46.6], [-4.79, 0.86, 46.6], [-4.84, 3.35, 45.79], [-2.09, 1.35, 45.79], [-6.16, 2.35, 44.88], [-3.46, 4.89, 44.8], [-5.24, 1.08, 43.87], [-1.69, 3.62, 43.87], [-4.39, 3.64, 43.05], [-2.54, 1.07, 43.05], [-0.77, 4.89, 42.11], [-3.46, 2.35, 42.04], [-4.8, 1.43, 41.1], [-2.12, 3.28, 41.1], [-2.12, 0.74, 40.32], [-4.8, 3.97, 40.32], [-3.46, 4.89, 39.38], [-6.16, 2.35, 39.31], [-2.54, 3.61, 38.37], [-4.39, 1.09, 38.37], [-1.69, 1.1, 37.53], [-5.23, 3.61, 37.52], [-3.46, 2.35, 36.59], [-6.16, 4.89, 36.52], [-2.11, 3.97, 35.58], [-4.82, 0.74, 35.58], [-4.82, 3.28, 34.8], [-2.11, 1.43, 34.8], [-6.16, 2.35, 33.86], [-3.46, 4.89, 33.79], [-5.23, 1.07, 32.85], [-1.69, 3.63, 32.85], [-4.4, 3.6, 32.02], [-2.49, 1.11, 32.09], [-0.74, 4.83, 31.09], [-3.44, 2.32, 31.06], [-4.64, 1.24, 30.13], [-2.33, 3.44, 29.99], [-2.03, 0.88, 29.45], [-5.05, 3.84, 29.32], [-3.52, 4.9, 28.8], [-6.01, 2.51, 27.71], [-3.02, 3.85, 27.37], [-4.09, 1.12, 27.58], [-7.22, 0.95, 48.46], [-10.48, 3.76, 48.46], [-8.85, 2.35, 47.5], [-0.77, 4.89, 47.48], [-7.52, 3.84, 46.6], [-10.18, 0.86, 46.6], [-10.23, 3.35, 45.79], [-7.47, 1.35, 45.79], [-0.77, 2.35, 44.88], [-8.85, 4.89, 44.8], [-10.63, 1.08, 43.87], [-7.08, 3.62, 43.87], [-9.78, 3.64, 43.05], [-7.93, 1.07, 43.05], [-6.16, 4.89, 42.11], [-8.85, 2.35, 42.04], [-10.19, 1.43, 41.1], [-7.51, 3.28, 41.1], [-7.51, 0.74, 40.32], [-10.19, 3.97, 40.32], [-8.85, 4.89, 39.38], [-0.77, 2.35, 39.31], [-7.93, 3.61, 38.37], [-9.78, 1.09, 38.37], [-7.08, 1.1, 37.53], [-10.62, 3.61, 37.52], [-8.85, 2.35, 36.59], [-0.77, 4.89, 36.52], [-7.5, 3.97, 35.58], [-10.21, 0.74, 35.58], [-10.21, 3.28, 34.8], [-7.5, 1.43, 34.8], [-0.77, 2.35, 33.86], [-8.85, 4.89, 33.79], [-10.62, 1.07, 32.85], [-7.08, 3.63, 32.85], [-9.81, 3.54, 32.03], [-7.9, 1.22, 31.95], [-6.19, 4.93, 31.1], [-8.87, 2.41, 30.85], [-10.02, 1.09, 30.11], [-7.87, 3.88, 30.1], [-7.68, 1.39, 29.14], [-10.23, 3.58, 29.29], [-8.92, 5.01, 28.67], [-1.0, 2.39, 28.02], [-7.61, 4.34, 27.5], [-10.37, 0.51, 27.55]], "largest_force_eV_per_A": 0.027}, "run_times": ["structure search with the learned potential PET-MAD and D3 (195 atoms): 661 s on 16 vCPUs (AMD EPYC).", "r²SCAN+rVV10 potentials and edges of a bulk crystal in our DFT code (3 atoms): 3 s on 16 vCPUs (AMD EPYC).", "HSE06 band edges of a bulk crystal in our DFT code (3 atoms): 7 s on 16 vCPUs (Intel Xeon).", "r²SCAN+rVV10 potentials and edges of a bulk crystal in our DFT code (12 atoms): 18 s on 16 vCPUs (AMD EPYC).", "HSE06 band edges of a bulk crystal in our DFT code (12 atoms): 48 s on 16 vCPUs (AMD EPYC).", "r²SCAN+rVV10 relaxation of a slab in our DFT code, 2 runs (96 to 195 atoms): 494 to 2,874 s each on 16 vCPUs (AMD EPYC, Intel Xeon).", "r²SCAN+rVV10 single point of a slab in our DFT code, 2 runs (96 to 195 atoms): 115 to 853 s each on 16 vCPUs (Intel Xeon).", "r²SCAN+rVV10 relaxation of a slab in our DFT code (99 atoms): 130 s on 16 vCPUs (Intel Xeon).", "r²SCAN+rVV10 single point of a slab in our DFT code (99 atoms): 37 s on 16 vCPUs (AMD EPYC)."]}